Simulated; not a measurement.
{"formula": "Cs2HgF6", "space_group": "P6_3mc", "property": "Bader charges", "method": {"name": "r²SCAN, with Bader's analysis of the density", "program": "our DFT code", "known_error": "In our tests on over 100 crystals, our DFT code's and VASP's mean charges of an element differed by 0.01 e in the median, and by about 0.3 e at most, in perchlorates, where our DFT code's match a calculation with all the electrons."}, "notes": ["A Bader charge is not an oxidation state: in a salt it's usually smaller, and in an alloy it also counts how the atoms share the space.", "Our own script averages the atoms' charges, and gives any maximum of the density on a bond between two like atoms of a non-metal or metalloid to those atoms.", "The values leave out spin–orbit coupling.", "The remaining notes are on the crystal's structure and ground state.", "The gap of a halide in r²SCAN is typically 25 to 35% too narrow, by our tests.", "r²SCAN can choose the wrong magnetic order, or give one to a crystal that really has none."], "caution": "The crystal's structure or ground state is in some doubt; see the notes after the results.", "values": {"mean_charges_e": {"Cs": 0.94, "Hg": 1.77, "F": -0.61}, "mean_basin_volumes_Å3": {"Cs": 34.0, "Hg": 13.8, "F": 16.4}}, "structure": {"cell": {"a": 6.415, "c": 10.229}, "sites": [["Cs", "2a", 0, 0, 0], ["Cs", "2b", "1/3", "2/3", 0.2304], ["Hg", "2b", "1/3", "2/3", 0.8448], ["F", "6c", 0.174, 0.826, 0.7378], ["F", "6c", 0.4848, 0.5152, 0.9643]], "relaxed_in": "r²SCAN", "starting_structure": "a guess, made by putting other elements into another crystal's structure, and relaxing or resizing it with learned potentials"}, "ground_state": {"method": "r²SCAN", "program": "our DFT code", "energy_above_hull_meV_per_atom": 0, "magnetic_order": "antiferromagnetic"}, "notes_on_the_results": {"notes": ["The remaining notes are on the crystal's structure and ground state.", "Learned potentials relaxed some other structures of this formula and put them higher, and DFT didn't calculate them, so one may still be lower."]}, "run_times": {"this_property": ["Our DFT code, r²SCAN single point with Bader charges (36 atoms, 72 k-points, spin-polarised): 97 s on 16 vCPUs (Intel Xeon)."]}}